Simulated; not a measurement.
{"reaction": "Ta(CH3)3Cl2 + HI → Ta(CH3)2Cl2I + CH4", "what": "Protolysis in the gas: the I of HI takes the place of CH3 on Ta, and that leaves with its H.", "about": "One reaction of two uncharged molecules in the gas. The first is a precursor for atomic layer or chemical vapour deposition, a fragment of one or the product of its earlier exchanges, and the other a co-reactant, etchant, by-product or radical that it may meet. Such reactions run where doses overlap, and are only analogues of those on a surface. The reaction was listed by rule, so the same pair may react faster in another way, and its molecules may never have been made. Each is taken as a monomer, though some, such as BH3 and many of Al's, dimerise. Formulas show which atoms are joined, and no multiple bonds.", "method": {"program": "PySCF 2.15.1, in Gaussian basis sets with density fitting. Elements beyond Kr have scalar-relativistic core potentials, and lighter ones no relativity.", "search": "The learned potential OrbMol-v2 searched each molecule's shapes, conformers and spins. It sought the path from random guesses with the bonds half made, and by drawing the free molecules together, and followed each saddle down on both sides. Isomers of one complex are taken to interconvert freely.", "structures": "The lowest few forms of each molecule and the lowest path's saddles were relaxed in ωB97X-D3(BJ), in def2-TZVP with def2-SVP on C and H. So were that path's intermediates, and the reactants' complex and the deepest one where the potential binds them by over 34 kJ/mol, in one whole spin. That functional also gave the harmonic vibrations (by finite differences), the dipoles, the Mayer bond orders and the Hirshfeld charges, whose free atoms are spherical, spin-restricted Hartree–Fock ones.", "energies": "Single points on those structures in def2-TZVPD, with no counterpoise correction. ωB97M-V is the main method, and each molecule has the spin that is lowest in it. Open shells are unrestricted, and so is a singlet saddle, pair's complex or molecule with a partly filled d shell, where ωB97X-D3(BJ) finds that lower. Those states were tested for stability only in that functional, from which the others start. The d⁰ molecules of Cr, Ru and Os were tested too, unless a doubt says otherwise, but are taken as open shells only where all four functionals prefer that by 8 kJ/mol or more, since exact exchange favours it. Other singlet molecules are restricted and untested. r²SCAN has no exact exchange, and usually puts barriers too low. Spin–orbit coupling is left out, but for the levels of free O, OH and halogen atoms, which are from separate first-order PBE0 runs in our DFT code.", "CCSD(T)": "On restricted Hartree–Fock orbitals with a frozen core, in def2-TZVPP, plus MP2's change on going to def2-QZVPP. It isn't extrapolated to a complete basis. Transition metals' outer s and p shells, and the d shells of Ga to Br and In to I, are correlated in these valence bases with no counterpoise correction, which overbinds their saddles and complexes (by up to 26 kJ/mol, or 39%, in a few tests in MP2).", "thermal_terms": "Ideal gases at 1 bar, of rigid rotors with unscaled harmonic vibrations, each in one conformer. The entropy of modes under about 100 cm⁻¹ is damped by Grimme's formula. All the methods share these terms.", "rates": "Transition-state theory from the free reactants over each saddle, with Eckart's tunnelling. That is in series with their meeting, as hard spheres 5 Å across, and with the products' parting, by detailed balance with such a meeting (or for a single product, with its falling apart at kT/h). They're forward rates, in the limit of high pressure, with any complex in a steady state. An error of 10 kJ/mol changes one eightfold at 300 °C. The shared entropies' error can be tenfold too, and isn't in the spread."}, "known_errors": ["Against measurements on small molecules, ωB97M-V missed three of our five marks. Its reaction enthalpies are off by 7 kJ/mol on average (8%) in 27 cases with no transition metal, which passed, and by 20 (24%) in 14 with one, which missed. Its 16 rates of abstraction are off threefold on average, which passed. Its 12 other rates are off twentyfold, and their changes between like cases by 106%, which missed. The worst are its only two of transition metals: Ti(NMe2)4 with NH3 is ten million times too slow, for no known reason, and Fe(CO)4 with H2, which changes spin, 20,000 times too fast. Its 20 activation energies are off by 7 kJ/mol (42%), which missed. In that order CCSD(T), which lacks that Ti case, is off by 6%, 16%, elevenfold, eightfold and 21%. Four more cases have no calculated rate. Nearly all the rates are of silanes and germanes, and none is of Mo, W, Ru, Rh or Ir, nor of an exchange between centres, a silylation, an addition to an oxo or a transfer of O.", "In 47 random cases with a rate, most of them small, a separate search from other random starts gave one over ten times higher in 1 (2%), by 300,000 times, and over ten times lower in 2.", "DFT refines only the potential's lowest saddle for a stage, unless that fails. "], "molecules": {"Ta(CH3)3Cl2": {"spin": "singlet", "reacting_bonds": ["Ta–C 2.14 Å, order 1.10"], "charges_e": ["Ta +0.68"], "dipole_D": 0.05, "symmetry_number": 6}, "HI": {"spin": "singlet", "reacting_bonds": ["H–I 1.61 Å, order 0.99"], "dipole_D": 0.51, "symmetry_number": 1}, "Ta(CH3)2Cl2I": {"spin": "singlet", "reacting_bonds": ["Ta–I 2.62 Å, order 1.18"], "charges_e": ["Ta +0.59"], "dipole_D": 1.09, "symmetry_number": 2}, "CH4": {"spin": "singlet", "reacting_bonds": ["H–C 1.10 Å, order 1.00"], "dipole_D": 0.0, "symmetry_number": 12}}, "reaction_enthalpy_at_298_K_kJ_mol": {"ωB97M-V": -133.3, "PW6B95-D3(BJ)": -146.6, "PBE0-D3(BJ)": -141.6, "r²SCAN-D4": -142.3, "CCSD(T)": -144.1, "range": "13.3 kJ/mol, 9% of their mean size", "signs": "agree"}, "of_which_zero_point_kJ_mol": 13.9, "reaction_entropy_at_298_K_J_mol_K": -8.9, "ωB97M-V_reaction_free_energy_at_1_bar_kJ_mol": {"100 °C": -130.1, "200 °C": -129.2, "300 °C": -128.0, "400 °C": -126.6}, "paths": [{"whole_spin": "singlet", "tries": 128, "path": "The lowest found. A lower one may exist.", "stages": [{"saddle_between": "the reactants' complex and the products' complex, by descents on the potential, whose saddle is like this one", "imaginary_mode_cm-1": "243i", "enthalpy_over_the_free_reactants_at_298_K_kJ_mol": {"ωB97M-V": 34.5, "PW6B95-D3(BJ)": 25.7, "PBE0-D3(BJ)": 19.4, "r²SCAN-D4": 19.6, "CCSD(T)": 23.1, "range": "15.1 kJ/mol, 62% of their mean size", "signs": "agree"}, "of_which_zero_point_kJ_mol": 5.7, "entropy_at_298_K_J_mol_K": -157.8, "parting": ["Ta–C 2.27 Å, order 0.87", "H–I 1.72 Å, order 0.69"], "forming": ["Ta–I 3.25 Å, order 0.33", "H–C 1.63 Å, order 0.19"], "charge_on_the_first_reactants_atoms_e": 0.01, "structure_Å": "Ta 0.00 0.00 0.00; C 1.82 0.13 1.12; H 2.41 1.00 0.79; H 2.43 -0.77 0.95; H 1.61 0.21 2.20; C -0.99 1.84 0.42; H -1.13 2.49 -0.46; H -1.95 1.74 0.95; H -0.26 2.32 1.10; C -0.11 -1.97 -1.12; H -0.79 -2.76 -0.80; H 0.03 -2.00 -2.21; H 0.88 -2.20 -0.67; Cl 1.05 0.79 -1.90; Cl -1.04 -1.16 1.71; I -2.80 -0.04 -1.65; H -1.41 -1.01 -1.36"}], "lowest_complexes_found": [{"what": "the reactants' complex", "enthalpy_over_the_free_reactants_at_298_K_kJ_mol": {"ωB97M-V": -8.9, "PW6B95-D3(BJ)": -11.2, "PBE0-D3(BJ)": -9.9, "r²SCAN-D4": -6.5, "range": "4.7 kJ/mol, 52% of their mean size", "signs": "agree"}, "entropy_at_298_K_J_mol_K": -106.8, "parting": ["Ta–C 2.14 Å, order 1.12", "H–I 1.61 Å, order 0.96"], "forming": ["Ta–I 4.33 Å, order 0.06", "H–C 3.53 Å, order 0.00"], "charge_on_the_first_reactants_atoms_e": -0.03}]}], "rates": {"°C": [100, 200, 300, 400], "log10_rate_constant_cm3_per_molecule_and_s": {"ωB97M-V": [-19.4, -18.2, -17.4, -16.7], "PW6B95-D3(BJ)": [-18.2, -17.2, -16.6, -16.1], "PBE0-D3(BJ)": [-17.3, -16.5, -16.0, -15.6], "r²SCAN-D4": [-17.3, -16.6, -16.0, -15.6], "CCSD(T)": [-17.8, -16.9, -16.3, -15.9], "range": [2.1, 1.7, 1.4, 1.1]}, "ωB97M-V_log10_chance_per_collision": [-9.8, -8.6, -7.8, -7.2], "ωB97M-V_limited_at_300_°C_by": "a saddle", "ωB97M-V_tunnelling_factor_at_the_highest_saddle": [1.0, 1.0, 1.0, 1.0]}, "run_times": ["search over shapes, conformers and spins, with the learned potential OrbMol-v2, 4 runs (2 to 15 atoms): 7 to 43 s each on 4 vCPUs (AMD EPYC, Intel Xeon).", "ωB97X-D3(BJ) relaxations and vibrations, and single points in four functionals, in PySCF, 2 runs (12 to 15 atoms): 556 to 762 s each on 8 vCPUs (AMD EPYC).", "ωB97X-D3(BJ) relaxations and vibrations, and single points in four functionals, in PySCF, 2 runs (2 to 5 atoms): 11 to 15 s each on 4 vCPUs (AMD EPYC).", "search for a reaction's path, with the learned potential OrbMol-v2, 2 runs (17 atoms): 446 to 616 s each on 16 vCPUs (AMD EPYC).", "ωB97X-D3(BJ) saddle search and vibrations, and single points in four functionals, in PySCF (17 atoms): 1,347 s on 8 vCPUs (Intel Xeon).", "ωB97X-D3(BJ) relaxation of a complex, its vibrations, and single points in four functionals, in PySCF (17 atoms): 1,351 s on 8 vCPUs (AMD EPYC).", "CCSD(T) in a triple-zeta basis, and MP2 in that and a quadruple-zeta one, in PySCF (17 atoms): 8,461 s on 32 vCPUs (Intel Xeon).", "CCSD(T) in a triple-zeta basis, and MP2 in that and a quadruple-zeta one, in PySCF, 2 runs (12 to 15 atoms): 2,052 to 2,307 s each on 16 vCPUs (AMD EPYC, Intel Xeon).", "CCSD(T) in a triple-zeta basis, and MP2 in that and a quadruple-zeta one, in PySCF, 2 runs (2 to 5 atoms): 5 to 7 s each on 4 vCPUs (AMD EPYC)."]}